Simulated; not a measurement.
{"formula": "FrEuF3", "space_group": "Pm-3m", "property": "orbital make-up of the electronic states", "method": {"name": "r²SCAN, with Löwdin's projections of the states", "program": "our DFT code", "known_error": "In our tests on 61 crystals, our DFT code and VASP agreed within 0.05 eV on a centre and 1 point on a share nine times in ten, but another choice of orbitals often changes a share by 10 to 60% of itself, and typically moves a centre by 0.1 eV, or by 0.3 for an early metal's d and 0.7 for a metal's p."}, "notes": ["Our DFT code projects the states on free atoms' orbitals, made orthogonal by Löwdin's method, and our own script averages over energy, so counts and shares are approximate.", "A shell's centre is the mean energy of the middle 80% of its filled states, over all its element's atoms, and its marks are the means around their 10% and 90% points. Its count includes its share of the bonds, so a formally empty shell has one too.", "What a shell has below the lowest energy that is counted, as in the 2s bands of N, O and F, is left out, so its count can be short.", "Energies are from the Fermi level, and states are counted down to −12 eV. A shell may have gaps between its marks, so its centre is a mean and needn't be a level. Weight in a distant band can pull a mark far out, and the centre too.", "Densities of states are of both spins, and are converged to about 5%, except beside narrow peaks and in dips. Those at the Fermi level are averaged over about 0.1 eV, so beside a steep edge they take in its tail.", "The empty d shell of Fr isn't projected on, though those of Ca, Sr and Ba are. So the other atoms' figures take in part of that weight, and can read up to about a fifth higher than they would beside one of those three.", "The rest of the states lies in shells that aren't named, such as most elements' outer s, or in no orbital, as between the atoms. Most metals' empty p shells aren't projected on, so their neighbours' counts and shares take in part of that weight.", "The d shell of Eu is wide enough to take in part of the neighbours' states, so its weight in the filled states and at the Fermi level can be too high.", "These states are calculated without spin–orbit coupling, which would split Eu 4f.", "The remaining notes are on the crystal's structure and ground state.", "Nearly all the compounds of Fr from which the hull is built are copies of like elements' compounds, so a missing competing phase is likelier than usual.", "r²SCAN can make the volume of a compound of divalent Eu 5% too small.", "r²SCAN can choose the wrong magnetic order in a metal."], "caution": "The crystal's structure or ground state is in some doubt; see the notes after the results.", "structure": {"cell": {"a": 4.802}, "sites": [["Fr", "1a", 0, 0, 0], ["Eu", "1b", 0.5, 0.5, 0.5], ["F", "3c", 0, 0.5, 0.5]], "relaxed_in": "r²SCAN", "starting_structure": "a guess, made by putting other elements into another crystal's structure, with its cell estimated from like compounds, by learned potentials and a fit to DFT's volumes"}, "values": {"filled_shells": {"Eu 5d": {"electrons_per_atom": 0.7, "centre_eV": -8.22, "lower_mark_eV": -10.7, "upper_mark_eV": -7.4}, "Eu 4f": {"electrons_per_atom": 7.0, "centre_eV": -0.15, "lower_mark_eV": -0.2, "upper_mark_eV": -0.1}, "F 2p": {"electrons_per_atom": 5.6, "centre_eV": -7.49, "lower_mark_eV": -8.1, "upper_mark_eV": -7.1}}, "states_at_the_fermi_level_per_eV_per_atom": null, "mean_states_per_eV_per_atom_in_ranges_from_the_fermi_level": {"−1.5 to 0 eV": 0.93, "−0.3 to 0 eV": 4.67, "0 to 0.3 eV": 0.039, "0 to 1.5 eV": 0.077}, "shares_at_the_fermi_level_percent": {"Eu 4f": 97, "F 2p": 1, "the rest": 2}, "states_at_the_fermi_level_per_eV_per_atom_of_its_element": null}, "ground_state": {"method": "r²SCAN", "program": "our DFT code", "energy_above_hull_meV_per_atom": 3, "magnetic_order": "ferromagnetic", "kind_of_order_is_decided_in_this_method": false}, "notes_on_the_results": {"notes": ["No value is given for the states at the Fermi level, since the states vary too steeply with energy there for an average to describe them.", "Within 1.5 eV of the Fermi level the density of states, per eV and atom and averaged over about 0.1 eV, is highest (5.94) at −0.15 eV. It stays above half of that from −0.28 to −0.03 eV. Unaveraged, it is under 0.002, as in a gap or a very light band, from about −6.99 to −0.29 eV.", "The remaining notes are on the crystal's structure and ground state.", "The magnetic order is undecided, since the lowest states are too close to rank with confidence.", "r²SCAN puts europium's filled 4f states too high, which often closes a gap, and then makes its magnetic order unreliable. In that functional the crystal's electrons nearly fill whole bands, so the real one may well be a semiconductor."]}, "run_times": {"this_property": ["Our DFT code, r²SCAN single point with density of states (5 atoms, 8×8×8 k-mesh, 14×14×14 k-mesh for the density of states, spin-polarised): 67 s on 4 vCPUs (Intel Xeon)."]}}